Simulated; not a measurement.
{"material": "P4/mmm NbRu(111) on P-42₁m BaTe₃(100)", "family": "metals on semiconductors and insulators", "design": {"substrate": "BaTe3", "film": "NbRu", "fit": 1}, "method": "One abrupt interface between two stoichiometric slabs in vacuum, at 0 K, with the film strained to the substrate. Indices are on the axes of each space group's standard setting. Each crystal was relaxed beforehand in r²SCAN+rVV10 in VASP. The learned potential PET-MAD ranked its faces and endings, and with D3 chose the arrangement, and but for magnetic metals and some other magnets set the film's thinning and inner displacements and each slab's far face, which DFT holds as they are. r²SCAN+rVV10 in our DFT code (PAW, 480 eV, dipole correction) relaxed up to 6 Å on each side of the interface, and the same atoms of each slab alone, for up to three pairs of endings. The values are those of the pair with the highest work of separation less the cost of its two cuts, which is the potential's less what the bare slabs gain in DFT. Band edges are those of the unstrained bulk crystals in HSE06, plus any spin–orbit shift from r²SCAN in VASP, lined up by the atoms' potentials in each slab's middle, and followed to the interface along any field there.", "check_against_measurements": {"summary": "The barriers were compared with published measurements on 249 pairs, whatever face was measured and with a pair's two barriers related by its measured gap, and were 0.45 eV off for electrons and 0.53 for holes (root mean square), with the largest misses on wide gaps. Their differences between two substrates under one metal beat predicting none, though for electrons only narrowly without the gaps of over 5 eV, but those between two metals on one substrate didn't: they were 0.44 eV off against 0.38, though 70% of those measured at 0.2 eV or more had the right sign. The works were compared with those of 62 pairs, mostly from liquid drops on ceramics or glass and then raised by 28% (the median by which the solid metals' calculated surface energies exceed their liquids' measured surface tensions), and were 0.76 J/m² too high on average, most of all on nitrides, SiC and diamond, and their differences were worse than predicting none (1.04 against 0.54 J/m²). The dipole is unchecked. Where two metals' barriers were calculated to differ by 0.65 eV or more, the measured difference was typically a third of that, so a ranking of metals is the calculation's, and may not hold in real contacts. The 25 electron barriers that were calculated at 0.6 eV or less, with 1.5 eV or more for holes, were 0.5 eV too low on average. About a fifth of the library was added after this comparison: most of its magnets, ordered alloys and semimetals, every crystal of over 24 atoms, and those with Pr, Nd or a noble gas. Eleven electron barriers with those metals, seven of them Cr's, were then 0.77 eV off, or 0.43 without Cr on BN, which was 2.2 eV too low. Three more were stopped unfinished.", "properties": {"electron barrier": {"bar": "missed, with an error in a change of substrate of 0.63 eV, against a bar of 0.40 and 1.31 for predicting no change", "least_change_taken_as_resolved": "0.65 eV"}, "hole barrier": {"bar": "missed, with an error in a change of substrate of 0.80 eV, against a bar of 0.40 and 1.71 for predicting no change", "least_change_taken_as_resolved": "0.8 eV"}}, "failed": {"a barrier's change between two metals on one substrate": "an error of 0.44 eV, against a bar of 0.40 and 0.38 for predicting no change", "work of separation": "an error in a change of 1.04 J/m², against a bar of 0.45 and 0.54 for predicting no change"}}, "known_limit": "Against measurements of liquid metals on crystals with a gap, this method's works of separation did worse than predicting no change. They are those of ideal, clean faces, and can be many times the measured ones, above all on diamond, SiC and nitrides.", "warnings": ["Nothing tests how far the two crystals would react in time, or whether this interface could be grown. Other faces, endings or oxygen contents can give very different values."], "caution": "Some of these results are doubtful; see the notes after them.", "substrate": {"formula": "BaTe3", "space_group": "P-42_1m", "lattice_lengths_A": [7.971, 7.971, 4.426], "face": "(100)", "cells_in_the_ending": 1, "outer_planes_before_relaxing": "Te, BaTe at 1.6 Å", "on_the_relaxed_bare_face": "each element's outermost atom lies at a depth of 0.0 Å for Te and 2.0 Å for Ba", "hse06_gap_eV": 1.38, "r2scan_rvv10_gap_without_spin_orbit_coupling_eV": 1.07, "spin_orbit_coupling_included": true, "bare_ionisation_energy_eV": 5.68, "bare_electron_affinity_eV": 4.3}, "film": {"formula": "NbRu", "space_group": "P4/mmm", "lattice_lengths_A": [3.039, 3.039, 3.399], "face": "(111)", "cells_in_the_ending": 1, "outer_planes_before_relaxing": "Ru, Nb at 0.9 Å, Ru at 1.8 Å, Nb at 2.7 Å", "on_the_relaxed_bare_face": "each element's outermost atom lies at a depth of 0.0 Å for Ru and 0.5 Å for Nb", "note": "The lattice lengths are the unstrained crystal's, and the bare levels the strained film's.", "bare_work_function_eV": 4.38}, "fit": "2 cells of NbRu(111) on 1 of BaTe₃(100), with [1-10] along [001], in 35.3 Å² and 52 atoms; the film is strained by +3.0% and −0.9% in the plane and −1.3% along its normal", "values": {"electron_barrier_eV": 1.04, "hole_barrier_eV": 0.34, "work_of_separation_J_per_m2": 3.21, "shortest_distance_across_A": 2.85, "interface_dipole_eV": -0.96}, "standard_errors": {}, "definitions": {"electron_barrier_eV": "The substrate's conduction edge less the Fermi level.", "hole_barrier_eV": "The Fermi level less the substrate's valence edge.", "work_of_separation_J_per_m2": "The energy to part the interface into two relaxed slabs, with the film still strained.", "shortest_distance_across_A": "The shortest distance between an atom of the substrate and one of the film.", "interface_dipole_eV": "How far joining raises the film's levels against the substrate's, from where a common vacuum level puts them."}, "search": ["the learned potential PET-MAD, with D3's dispersion, relaxed 32 placings of 2 pairs of endings, and has a work of separation of 3.11 J/m² for this one", "BaTe₃ ends, before relaxing and in one cell of its face, in Te, BaTe at 1.6 Å", "NbRu ends, before relaxing and in one cell of its face, in Ru, Nb at 0.9 Å, Ru at 1.8 Å, Nb at 2.7 Å"], "other_endings": ["in the same DFT with NbRu ending in Nb, Ru at 0.9 Å, Nb at 1.8 Å, Ru at 2.7 Å, which ranks 0.68 J/m² behind: electron barrier 1.05 eV, hole barrier 0.34 eV, dipole −2.20 eV and work of separation 2.56 J/m², with a bare work function of 3.14 eV for NbRu and Nb–Te nearest across (its joined cell's furthest atom, of Te, moved 2.32 Å; less sure, for a rearranged joined cell, the start of a reaction or of mixing and a slab that may have changed form)"], "bonding": "shortest distance across 2.85 Å (Ru–Te, the film's atom first); contacts within 1.17 times their covalent radii and 0.7 Å of both atoms' shortest: Ru–Te 22.7 per nm² at 2.85–2.94 Å, Nb–Te 17.0 per nm² at 3.11–3.25 Å", "structure": {"cell_A": [[4.426, 0.0, 0.0], [0.0, 7.971, 0.0], [0.0, 0.0, 50.4]], "symbols": "Te Ba Te Te Te Ba Te Te Te Ba Te Te Te Ba Te Te Te Ba Te Te Te Ba Te Te Nb Ru Nb Ru Nb Ru Nb Ru Nb Ru Nb Ru Nb Ru Nb Ru Nb Ru Nb Ru Nb Ru Nb Ru Nb Ru Nb Ru", "substrate_atoms": 24, "positions_from_the_learned_potential_A": [[2.18, 1.98, 7.19], [0.0, 3.97, 9.19], [3.93, 0.34, 8.63], [2.25, 6.57, 10.25], [2.22, 2.36, 11.32], [0.0, 0.0, 12.87], [0.54, 3.99, 12.87], [2.2, 5.59, 14.47], [2.23, 1.6, 15.25], [0.0, 3.99, 16.85], [3.89, 0.0, 16.85], [2.23, 6.37, 18.45], [2.2, 2.38, 19.24], [0.0, 0.0, 20.84], [0.54, 3.99, 20.84], [2.2, 5.59, 22.44], [2.23, 1.6, 23.22], [0.0, 3.99, 24.82], [3.89, 0.0, 24.82], [2.35, 6.29, 26.54], [2.13, 3.0, 27.43], [4.38, 0.63, 28.2], [4.37, 3.45, 30.74], [2.16, 7.32, 30.79], [2.16, 2.46, 43.21], [2.16, 5.13, 42.41], [4.37, 3.81, 41.8], [4.37, 6.47, 40.74], [2.16, 5.12, 39.83], [4.37, 3.8, 39.01], [4.37, 6.39, 38.03], [2.16, 4.97, 37.13], [4.37, 3.53, 36.32], [4.37, 6.08, 35.22], [2.16, 4.77, 34.5], [4.37, 3.43, 33.64], [4.37, 6.09, 32.48], [2.16, 4.71, 32.02], [4.37, 6.45, 43.21], [4.37, 1.15, 42.41], [2.16, 7.79, 41.8], [2.16, 2.48, 40.74], [4.37, 1.14, 39.83], [2.16, 7.79, 39.01], [2.16, 2.41, 38.03], [4.37, 0.98, 37.13], [2.16, 7.52, 36.32], [2.16, 2.1, 35.22], [4.37, 0.79, 34.5], [2.16, 7.42, 33.65], [2.16, 2.12, 32.48], [4.38, 0.79, 32.01]], "relaxed_positions_A": [[2.18, 1.98, 7.19], [0.0, 3.97, 9.19], [3.93, 0.34, 8.63], [2.25, 6.57, 10.25], [2.22, 2.36, 11.32], [0.0, 0.0, 12.87], [0.54, 3.99, 12.87], [2.2, 5.59, 14.47], [2.23, 1.6, 15.25], [0.0, 3.99, 16.85], [3.89, 0.0, 16.85], [2.23, 6.37, 18.45], [2.2, 2.38, 19.24], [0.0, 0.0, 20.84], [0.54, 3.99, 20.84], [2.2, 5.59, 22.44], [2.23, 1.6, 23.22], [0.0, 3.99, 24.82], [3.89, 0.0, 24.82], [2.31, 6.31, 26.49], [2.13, 3.0, 27.53], [4.37, 0.59, 28.2], [4.37, 3.41, 30.74], [2.16, 7.34, 30.78], [2.16, 2.66, 43.24], [2.15, 5.33, 42.44], [4.37, 4.0, 41.83], [4.37, 6.66, 40.77], [2.15, 5.32, 39.87], [4.37, 4.0, 39.05], [4.37, 6.59, 38.06], [2.15, 5.17, 37.17], [4.37, 3.6, 36.29], [4.37, 6.06, 35.2], [2.15, 4.73, 34.57], [4.37, 3.38, 33.61], [4.37, 6.07, 32.57], [2.15, 4.72, 32.03], [4.37, 6.65, 43.24], [4.37, 1.35, 42.44], [2.16, 7.99, 41.83], [2.15, 2.68, 40.77], [4.37, 1.33, 39.87], [2.15, 7.98, 39.05], [2.15, 2.6, 38.06], [4.37, 1.18, 37.17], [2.15, 7.59, 36.28], [2.15, 2.08, 35.2], [4.37, 0.75, 34.57], [2.15, 7.36, 33.63], [2.15, 2.1, 32.55], [4.36, 0.77, 32.02]], "largest_force_eV_per_A": 0.064}, "notes_on_the_results": {"warnings": ["The joined cell has rearranged, moving an atom of Te in BaTe₃ by 2.1 Å, and another search could end elsewhere.", "The crystals have begun to react or mix, and the values include that. These atoms have lost at least half of their shortest bonds to their own crystal, and are bonded to the other: 2 Te of BaTe₃ (from Te to Ru).", "In the joined cell, through much of the slab of BaTe₃, some distances between neighbours have changed by about 0.5 Å beyond any strain, so it may no longer have the structure that is named."]}, "run_times": ["structure search with the learned potential PET-MAD and D3 (52 atoms): 150 s on 16 vCPUs (Intel Xeon).", "r²SCAN+rVV10 potentials and edges of a bulk crystal in our DFT code (8 atoms): 6 s on 16 vCPUs (AMD EPYC).", "HSE06 band edges of a bulk crystal in our DFT code (8 atoms): 32 s on 16 vCPUs (Intel Xeon).", "r²SCAN+rVV10 relaxation of a slab in our DFT code, 5 runs (24 to 52 atoms): 32 to 858 s each on 16 vCPUs (AMD EPYC, Intel Xeon).", "r²SCAN+rVV10 single point of a slab in our DFT code, 5 runs (24 to 52 atoms): 38 to 121 s each on 16 vCPUs (AMD EPYC)."]}